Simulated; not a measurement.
{"formula": "PbCuCmSe3", "space_group": "Cmcm", "property": "magnetic ground state among collinear orders", "method": {"name": "r²SCAN+rVV10", "program": "dft", "known_error": "On compounds of Ce, Yb and the actinides in our tests, it told rightly whether a magnet has a net moment or is an antiferromagnet in 29 of 41, and gave moments to 30 of 43 that have no magnetic order."}, "notes": ["The moments are spins alone, and a site's is that within a sphere whose radius is about 0.4 of its atom's shortest bond.", "The values with spin–orbit coupling rest on a further run, with no atom moved and the spins started along c. All the others leave it out.", "Nearly all the compounds of Cm from which the hull is built are copies of like elements' compounds, so a missing competing phase is likelier than usual.", "The gap in r²SCAN+rVV10 is typically 20 to 30% too narrow, by our tests.", "With spin–orbit coupling a gap in r²SCAN+rVV10 is usually too narrow, so it needn't be nearer the real one than the gap without."], "caution": "Some of these results are doubtful; see the notes after them.", "values": {"magnetic_order": "antiferromagnetic", "kind_of_order_is_decided_in_this_method": true, "net_moment_μB_per_formula_unit": 0.0, "site_moments_μB": {"Cm": [6.71, -6.71]}, "with_spin_orbit": {"sizes_of_spin_moments_μB": {"Cm": 6.54}}, "without_it_on_the_same_k_points": {"sizes_of_spin_moments_μB": {"Cm": 6.71}}, "list_of_orders": [{"order": "the ground state's order (spins opposed in all of the Cm–Cm pairs at 4.07 Å, all at 5.37 Å and half at 7.03 Å)", "energy_meV_per_magnetic_atom": -5.2}, {"order": "spins opposed in all of the Cm–Cm pairs at 4.07 Å, half at 5.37 Å and half at 7.03 Å", "energy_meV_per_magnetic_atom": -3.8}, {"order": "spins opposed in none of the Cm–Cm pairs at 4.07 Å, all at 5.37 Å and none at 7.03 Å", "energy_meV_per_magnetic_atom": -3.7}, {"order": "spins opposed in none of the Cm–Cm pairs at 4.07 Å, all at 5.37 Å and all at 7.03 Å", "energy_meV_per_magnetic_atom": -3.6}, {"order": "parallel spins", "energy_meV_per_magnetic_atom": 0}]}, "structure": {"cell": {"a": 4.073, "b": 13.451, "c": 10.742}, "sites": [["Pb", "4c", 0, 0.2426, 0.25], ["Cu", "4c", 0, 0.5308, 0.25], ["Cm", "4a", 0, 0, 0], ["Se", "4c", 0, 0.9212, 0.25], ["Se", "8f", 0, 0.3573, 0.5709]], "relaxed_in": "r²SCAN+rVV10", "starting_structure": "a guess, made by putting other elements into another crystal's structure, with its cell estimated from like compounds, by learned potentials and a fit to DFT's volumes"}, "ground_state": {"method": "r²SCAN+rVV10", "program": "dft", "energy_above_hull_meV_per_atom": 13}, "notes_on_the_results": {"notes": ["By their coarse meshes of k-points, the list's energies can be several meV off.", "Spins are opposed in all of the Cm–Cm pairs at 4.07 Å and in all at 5.37 Å. The spins form alternating (112) layers, 3.2 Å apart.", "This is the lowest state found from nine collinear starts. The list's distances and energies, per Cm, are from rougher runs with fewer k-points, on the structure relaxed from parallel spins. With the two compared states relaxed and with the full k-points, this state lies 3.8 meV per Cm below parallel spins. The list leaves out further states, from −3.4 up.", "The ground state's band edges weren't searched for again with spin–orbit coupling, so its gap with that may be too wide."]}}